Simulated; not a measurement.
{"series": "Adsorption of compounds of Al on bare monoclinic HfO₂(-111), beyond DFT", "what_changes": "the ligands", "about": "These values are gathered from the members' own records, and the series may have further members that aren't given here. A pair of members is compared in the methods that have both. The methods disagree on it if two put it in opposite orders, each by more than any stated margin, and it's otherwise too close to tell if one is within that margin. Signs are counted likewise. A percentage is null where the mean size is within the margin. Agreement between methods doesn't show that they're right.", "quantities": [{"quantity": "adsorption energy, in eV", "methods_and_checks": ["Plane-wave PAW DFT, with one adsorbate in a periodic slab's cell. A learned potential proposed the poses, r²SCAN+rVV10 relaxed the best, and the other functionals took its lowest structure, which they relaxed again on metals and left as it was elsewhere, so another form may be lower in them. Each value is for the lowest structure found in which the adsorbate stays whole, counted from the clean slab and the free adsorbate, and is negative for binding. A member that reacted in every start, or in effect in its lowest structure, is missing. Reactions weren't searched for and no barrier was calculated, so a member with no remark on a lower product may be only metastable too. Members can also differ in their cell, as each one's coverage shows, and unlike surfaces in their slab's thickness and in how fully they're ended. The methods beyond DFT are single points on r²SCAN+rVV10's structures. The RPA takes the whole slab and PBEsol's orbitals, and rSE adds renormalised single excitations. A CCSD(T)-corrected value is RPA+rSE's on the slab, or failing that r²SCAN+rVV10's, plus CCSD(T)'s difference from it on a capped cluster."], "members": [{"member": "AlCl3", "note": "0.8 per nm²; Al bonded to the surface's O at 1.74 Å; counted from the monomer, though its vapour can be largely dimers; in r²SCAN+rVV10 its class is unchecked against measurements; in RPA+rSE its class is unchecked against measurements", "RPA+rSE": -3.49, "RPA": -3.37, "r²SCAN+rVV10": -3.6, "rev-vdW-DF2": -3.15, "RPBE-D3": -2.93, "HSE06-D3": -3.79, "ωB97M-V": -3.7}, {"member": "AlMe2Cl", "note": "0.8 per nm²; Al bonded to the surface's O at 1.76 Å; counted from the monomer, though its vapour can be largely dimers; in r²SCAN+rVV10 its class is unchecked against measurements; in RPA+rSE its class is unchecked against measurements", "RPA+rSE": -2.83, "RPA": -2.68, "r²SCAN+rVV10": -2.94, "rev-vdW-DF2": -2.51, "RPBE-D3": -2.32, "HSE06-D3": -3.08, "ωB97M-V": -3.0}, {"member": "AlMe3", "note": "0.8 per nm²; Al bonded to the surface's O at 1.79 Å; counted from the monomer, though its vapour can be largely dimers; in r²SCAN+rVV10 its class is unchecked against measurements; in RPA+rSE its class is unchecked against measurements", "RPA+rSE": -2.26, "RPA": -2.1, "r²SCAN+rVV10": -2.38, "rev-vdW-DF2": -1.98, "RPBE-D3": -1.87, "HSE06-D3": -2.49, "ωB97M-V": -2.42}], "agreement": {"margin": 0.05, "all methods": {"on_each_member's_sign": {"agree": 3, "disagree": 0}, "on_each_pair's_order": {"agree": 3, "disagree": 0}}, "RPA against RPA+rSE": {"on_each_member's_sign": {"agree": 3, "disagree": 0}, "on_each_pair's_order": {"agree": 3, "disagree": 0}, "mean_difference": 0.143, "mean_absolute_difference_as_percent_of_the_mean_size": 5.0, "mean_absolute_difference_in_changes_between_members_as_percent_of_their_mean_size": 3.3}, "r²SCAN+rVV10 against RPA+rSE": {"on_each_member's_sign": {"agree": 3, "disagree": 0}, "on_each_pair's_order": {"agree": 3, "disagree": 0}, "mean_difference": -0.113, "mean_absolute_difference_as_percent_of_the_mean_size": 4.0, "mean_absolute_difference_in_changes_between_members_as_percent_of_their_mean_size": 0.8}, "rev-vdW-DF2 against RPA+rSE": {"on_each_member's_sign": {"agree": 3, "disagree": 0}, "on_each_pair's_order": {"agree": 3, "disagree": 0}, "mean_difference": 0.313, "mean_absolute_difference_as_percent_of_the_mean_size": 11.0, "mean_absolute_difference_in_changes_between_members_as_percent_of_their_mean_size": 4.9}, "RPBE-D3 against RPA+rSE": {"on_each_member's_sign": {"agree": 3, "disagree": 0}, "on_each_pair's_order": {"agree": 3, "disagree": 0}, "mean_difference": 0.487, "mean_absolute_difference_as_percent_of_the_mean_size": 17.0, "mean_absolute_difference_in_changes_between_members_as_percent_of_their_mean_size": 13.8}, "HSE06-D3 against RPA+rSE": {"on_each_member's_sign": {"agree": 3, "disagree": 0}, "on_each_pair's_order": {"agree": 3, "disagree": 0}, "mean_difference": -0.26, "mean_absolute_difference_as_percent_of_the_mean_size": 9.1, "mean_absolute_difference_in_changes_between_members_as_percent_of_their_mean_size": 5.7}, "ωB97M-V against RPA+rSE": {"on_each_member's_sign": {"agree": 3, "disagree": 0}, "on_each_pair's_order": {"agree": 3, "disagree": 0}, "mean_difference": -0.18, "mean_absolute_difference_as_percent_of_the_mean_size": 6.3, "mean_absolute_difference_in_changes_between_members_as_percent_of_their_mean_size": 4.1}}}]}